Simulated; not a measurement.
{"subject": "Diffusion of W along the (11-21)[1-100] symmetric tilt boundary of Ru (hcp)", "series": ["Solutes and the host's own atoms diffusing along the (11-21)[1-100] symmetric tilt boundary of Ru (hcp), in which the moving element changes", "Diffusion of W along grain boundaries of Ru (hcp), in which the boundary changes", "Diffusion of W along the (11-21)[1-100] symmetric tilt boundary of metals, in which the host changes"], "method": "Plane-wave PAW r²SCAN, at a cutoff of 450 eV, with no spin–orbit coupling, zero-point energy, tunnelling or entropy. The periodic cell has 160 sites and one defect, 9.4 Å from its images. Its size is fixed, as are the atoms at its second boundary, 12.9 Å away. The perfect crystal's cell has 96 sites, and meshes that are about as dense. A learned potential proposed the defect's forms and the hops between them, some of several atoms at once, within about 4.5 Å of the boundary. An optimiser of ours then relaxed on r²SCAN's forces the forms that might be lowest, and the forms and saddles of the lowest routes, aiming at 0.03 eV/Å, on 5 k-points and with a Gaussian smearing of 0.25 eV. Those runs had no spin. It passed by those of the host's hops that the potential, corrected by the case's DFT results, put about 0.3 eV or more under their route's top. Hops in which atoms pass from site to site in a ring round the cell were left out. Each relaxed hop was traced from end to end, in steps that move no atom by more than about 1 Å, so a short one may have no points but its ends and its top. No frequencies were calculated. Each energy is a single point on 29 k-points, with a search for lower electronic states, extrapolated from a smearing of 0.15 eV. There the program solves a few k-points and interpolates to the rest, and the search's trials take a coarser mesh. The other methods are such single points on r²SCAN's deciding structures, on 29 k-points, scaled to their own volume of Ru: PBEsol (360 eV, lengths × 0.9954) and RPBE (360 eV, lengths × 1.0116). Lengths, charges and moments are r²SCAN's. A route is a chain of hops that carries W on without end, at least partly along the named direction, and its migration barrier is its highest point over that defect's lowest form. A guest and its vacancy or extra atom travel together, within about half the cell's width, so routes on which they part are left out. Each activation energy counts from the lowest state in its own cell, so where the boundary binds the mover it can have a higher one than the crystal and still carry more. An activation energy adds the cost of forming that defect from the lowest state of W in the same cell, with the host's atoms taken from or given to the perfect crystal.", "known_errors": "In random cases without a gap, a second search, twice as hard and on another potential, changed the easiest direction's value by 0.03 eV on average (2% of the mean value), and by over 0.1 eV in 4 of 32, and the other direction's by 0.02 eV on average (1% of the mean value), and by over 0.1 eV in 3 of 32. In tests, mostly of metals' grain boundaries, a new search in a cell of about twice the area changed the easiest direction's value by 0.15 eV on average (8% of the mean value), and by over 0.1 eV in 7 of 12, and the other direction's by 0.13 eV on average (6% of the mean value), and by over 0.1 eV in 3 of 11. One ordered boundary or interface at 0 K isn't a real one, which is more disordered and has many routes.", "lab_check": "This sort missed its lab check, of activation energies in metals. Differences between guests in one metal were off by 0.41 eV, or 148% of their measured size. Differences between metals' self-diffusion were off by 0.50 eV, or 54% of their measured size. Most guests' measurements are of the triple product, which includes segregation, and were compared with the route's top over the guest in the perfect crystal. The median of three of our higher-energy boundaries stood for a polycrystal. Each was taken in its easiest direction, though a real polycrystal needs the harder ones too.", "clean_boundary": {"method": "r²SCAN", "crystal": "hcp", "disorientation_deg": 35.21, "energy_J_m2": 0.995, "excess_volume_A": 0.05, "work_of_separation_J_m2": 6.13, "roomiest_hole_radius_A": 1.89, "roomiest_hole_radius_in_the_bulk_A": 1.89, "repeat_in_coincidence_cells": 1, "found_by": "A search of 2,897 trials on interatomic potentials, ranked by the learned PET-MAD, varied the grains' slide, the boundary's number of atoms and its repeat, at the crystal's composition. r²SCAN relaxed the lowest candidates, and this is the lowest of those that ended soundly, or the simplest that ties with it."}, "in_the_perfect_crystal": [{"defect": "W on a site", "searched": {"PET-MAD": {"starts": 5, "forms": 1}, "r²SCAN": {"forms": 1}}, "forms": [{"form": "A", "W": {"neighbours_A": {"Ru": [2.65, 2.65, 2.65, 2.65, 2.65, 2.65, 2.72, 2.72, 2.72, 2.72, 2.72, 2.72]}, "next_atom_beyond_those_A": 3.78, "Voronoi_volume_A3": 13.7, "from_the_nearest_Ru_site_A": 0.0, "Bader_charge_e": 0.91}, "over_the_lowest_form_eV": {"r²SCAN": 0.0}}], "lowest_form_over_the_lowest_state_of_W_here_eV": {"r²SCAN": 0.0, "PBEsol": 0.0, "RPBE": 0.0}}, {"defect": "W in place of Ru, with one Ru vacancy", "searched": {"PET-MAD": {"starts": 40, "forms": 15, "paths": 51}, "r²SCAN": {"forms": 11, "paths": 4, "further_tops_looked_at": 9}}, "forms": [{"form": "A", "W": {"neighbours_A": {"Ru": [2.65, 2.65, 2.65, 2.65, 2.65, 2.65, 2.72, 2.72, 2.72, 2.72, 2.73, 2.74]}, "next_atom_beyond_those_A": 3.77, "Voronoi_volume_A3": 13.7, "from_the_nearest_Ru_site_A": 0.0, "Bader_charge_e": 0.93}, "emptiest_Ru_site_before_it_was_emptied": {"neighbours_A": {"Ru": [2.64, 2.64, 2.64, 2.64, 2.64, 2.64, 2.7, 2.7, 2.7, 2.7, 2.7, 2.7]}, "next_atom_beyond_those_A": 3.78, "Voronoi_volume_A3": 13.5}, "nearest_atom_to_that_site_now_A": 2.61, "W_to_that_A": 5.41, "over_the_lowest_form_eV": {"r²SCAN": 0.0}}, {"form": "B", "W": {"neighbours_A": {"Ru": [2.63, 2.63, 2.64, 2.64, 2.68, 2.68, 2.68, 2.72, 2.72, 2.77, 2.77]}, "next_atom_beyond_those_A": 3.72, "Voronoi_volume_A3": 14.9, "from_the_nearest_Ru_site_A": 0.08, "Bader_charge_e": 0.89}, "emptiest_Ru_site_before_it_was_emptied": {"neighbours_A": {"Ru": [2.64, 2.64, 2.64, 2.64, 2.64, 2.64, 2.7, 2.7, 2.7, 2.7, 2.7, 2.7]}, "next_atom_beyond_those_A": 3.78, "Voronoi_volume_A3": 13.5}, "nearest_atom_to_that_site_now_A": 2.57, "W_to_that_A": 2.57, "over_the_lowest_form_eV": {"r²SCAN": 0.04}}, {"form": "C", "W": {"neighbours_A": {"Ru": [2.65, 2.65, 2.65, 2.65, 2.65, 2.66, 2.71, 2.72, 2.72, 2.72, 2.72, 2.76]}, "next_atom_beyond_those_A": 3.77, "Voronoi_volume_A3": 13.7, "from_the_nearest_Ru_site_A": 0.0, "Bader_charge_e": 0.91}, "emptiest_Ru_site_before_it_was_emptied": {"neighbours_A": {"Ru": [2.64, 2.64, 2.64, 2.64, 2.64, 2.64, 2.7, 2.7, 2.7, 2.7, 2.7, 2.7]}, "next_atom_beyond_those_A": 3.78, "Voronoi_volume_A3": 13.5}, "nearest_atom_to_that_site_now_A": 2.6, "W_to_that_A": 4.65, "over_the_lowest_form_eV": {"r²SCAN": 0.07}}, {"form": "D", "W": {"neighbours_A": {"Ru": [2.65, 2.65, 2.65, 2.65, 2.66, 2.66, 2.72, 2.72, 2.72, 2.72, 2.73, 2.73]}, "next_atom_beyond_those_A": 3.78, "Voronoi_volume_A3": 13.7, "from_the_nearest_Ru_site_A": 0.0, "Bader_charge_e": 0.91}, "emptiest_Ru_site_before_it_was_emptied": {"neighbours_A": {"Ru": [2.64, 2.64, 2.64, 2.64, 2.64, 2.64, 2.7, 2.7, 2.7, 2.7, 2.7, 2.7]}, "next_atom_beyond_those_A": 3.78, "Voronoi_volume_A3": 13.5}, "nearest_atom_to_that_site_now_A": 2.61, "W_to_that_A": 6.02, "over_the_lowest_form_eV": {"r²SCAN": 0.08}}], "lowest_form_over_the_lowest_state_of_W_here_eV": {"r²SCAN": 2.81, "PBEsol": 3.04, "RPBE": 2.64}, "main_hops": [{"hop": 1, "between_forms": ["B", "B"], "atoms_that_move_A": [["W", 2.49]], "W_at_the_top": {"neighbours_A": {"Ru": [2.45, 2.45, 2.45, 2.46]}, "next_atom_beyond_those_A": 2.98, "Voronoi_volume_A3": 17.3, "Bader_charge_e": 0.87}, "top_over_its_two_ends_eV": {"r²SCAN": [1.81, 1.81]}, "top_over_the_lowest_form_eV": {"r²SCAN": 1.85}}, {"hop": 2, "between_forms": ["C", "B"], "atoms_that_move_A": [["Ru", 2.67]], "Ru_at_the_top": {"neighbours_A": {"Ru": [2.4, 2.44, 2.44, 2.54, 2.79, 2.8, 2.83, 2.84]}, "next_atom_beyond_those_A": 3.45, "Voronoi_volume_A3": 16.7, "Bader_charge_e": 0.08}, "top_over_its_two_ends_eV": {"r²SCAN": [2.29, 2.33]}, "top_over_the_lowest_form_eV": {"r²SCAN": 2.37}}, {"hop": 3, "between_forms": ["D", "A"], "atoms_that_move_A": [["Ru", 2.57]], "Ru_at_the_top": {"neighbours_A": {"Ru": [2.45, 2.45, 2.45, 2.45]}, "next_atom_beyond_those_A": 2.94, "Voronoi_volume_A3": 17.2, "Bader_charge_e": 0.08}, "top_over_its_two_ends_eV": {"r²SCAN": [2.3, 2.38]}, "top_over_the_lowest_form_eV": {"r²SCAN": 2.38}}, {"hop": 4, "between_forms": ["D", "C"], "atoms_that_move_A": [["Ru", 2.69]], "Ru_at_the_top": {"neighbours_A": {"Ru": [2.39, 2.44, 2.44, 2.55, 2.8, 2.81, 2.81, 2.82]}, "next_atom_beyond_those_A": 3.47, "Voronoi_volume_A3": 16.7, "Bader_charge_e": 0.09}, "top_over_its_two_ends_eV": {"r²SCAN": [2.38, 2.38]}, "top_over_the_lowest_form_eV": {"r²SCAN": 2.46}}], "lowest_route_in_any_direction": {"hops_in_a_repeat": 14, "repeat_A": 4.26, "highest_hop": 4, "migration_barrier_eV": {"r²SCAN": 2.46, "PBEsol": 2.52, "RPBE": 2.26}}}, {"defect": "W as an interstitial, or on a site beside an interstitial Ru atom", "not_calculated": "The learned potential put this defect's forms, and any routes that it found, over 1 eV above another's."}], "at_the_boundary": [{"defect": "W on a site", "searched": {"PET-MAD": {"starts": 23, "forms": 7}, "r²SCAN": {"forms": 5}}, "forms": [{"form": "A", "W": {"height_A": 1.32, "neighbours_A": {"Ru": [2.57, 2.57, 2.58, 2.65, 2.67, 2.68, 2.69, 2.71, 2.74, 2.74, 2.91, 3.1]}, "next_atom_beyond_those_A": 3.38, "Voronoi_volume_A3": 13.9, "from_the_nearest_Ru_site_A": 0.02, "Bader_charge_e": 0.91}, "over_the_lowest_form_eV": {"r²SCAN": 0.0}}, {"form": "B", "W": {"height_A": 0.68, "neighbours_A": {"Ru": [2.53, 2.58, 2.6, 2.65, 2.66, 2.69, 2.69, 2.71, 2.71, 2.79, 2.97, 3.08]}, "next_atom_beyond_those_A": 3.37, "Voronoi_volume_A3": 14.0, "from_the_nearest_Ru_site_A": 0.05, "Bader_charge_e": 0.9}, "over_the_lowest_form_eV": {"r²SCAN": 0.02}}, {"form": "C", "W": {"height_A": 0.0, "neighbours_A": {"Ru": [2.56, 2.57, 2.62, 2.62, 2.67, 2.67, 2.73, 2.73, 2.76, 2.76, 2.9, 2.9]}, "next_atom_beyond_those_A": 3.64, "Voronoi_volume_A3": 13.9, "from_the_nearest_Ru_site_A": 0.02, "Bader_charge_e": 0.87}, "over_the_lowest_form_eV": {"r²SCAN": 0.04}}], "lowest_form_over_the_lowest_state_of_W_here_eV": {"r²SCAN": 0.0, "PBEsol": 0.0, "RPBE": 0.0}}, {"defect": "W in place of Ru, with one Ru vacancy", "searched": {"PET-MAD": {"starts": 267, "forms": 240, "paths": 564}, "r²SCAN": {"forms": 42, "paths": 30, "further_tops_looked_at": 12}}, "forms": [{"form": "A", "W": {"height_A": 1.28, "neighbours_A": {"Ru": [2.54, 2.56, 2.57, 2.65, 2.65, 2.7, 2.74, 2.74, 2.78, 2.9, 2.92, 3.13, 3.23]}, "next_atom_beyond_those_A": 3.74, "Voronoi_volume_A3": 14.1, "from_the_nearest_Ru_site_A": 0.1, "Bader_charge_e": 0.92}, "emptiest_Ru_site_before_it_was_emptied": {"height_A": 1.34, "neighbours_A": {"Ru": [2.57, 2.58, 2.58, 2.63, 2.67, 2.67, 2.68, 2.69, 2.69, 2.7, 2.85, 3.11]}, "next_atom_beyond_those_A": 3.41, "Voronoi_volume_A3": 13.7}, "nearest_atom_to_that_site_now_A": 2.25, "W_to_that_A": 4.99, "over_the_lowest_form_eV": {"r²SCAN": 0.0}}, {"form": "B", "W": {"height_A": 0.66, "neighbours_A": {"Ru": [2.52, 2.55, 2.62, 2.65, 2.66, 2.66, 2.73, 2.74, 2.78, 2.8, 2.96, 3.07]}, "next_atom_beyond_those_A": 3.33, "Voronoi_volume_A3": 14.0, "from_the_nearest_Ru_site_A": 0.07, "Bader_charge_e": 0.92}, "emptiest_Ru_site_before_it_was_emptied": {"height_A": 0.72, "neighbours_A": {"Ru": [2.52, 2.57, 2.61, 2.64, 2.65, 2.65, 2.66, 2.67, 2.7, 2.72, 2.99, 3.11]}, "next_atom_beyond_those_A": 3.41, "Voronoi_volume_A3": 13.7}, "nearest_atom_to_that_site_now_A": 2.4, "W_to_that_A": 5.04, "over_the_lowest_form_eV": {"r²SCAN": 0.05}}, {"form": "C", "W": {"height_A": 1.33, "neighbours_A": {"Ru": [2.55, 2.56, 2.6, 2.65, 2.68, 2.68, 2.68, 2.7, 2.74, 2.76, 2.94, 3.1]}, "next_atom_beyond_those_A": 3.36, "Voronoi_volume_A3": 14.0, "from_the_nearest_Ru_site_A": 0.03, "Bader_charge_e": 0.93}, "emptiest_Ru_site_before_it_was_emptied": {"height_A": 1.34, "neighbours_A": {"Ru": [2.57, 2.58, 2.58, 2.63, 2.67, 2.67, 2.68, 2.69, 2.69, 2.7, 2.85, 3.11]}, "next_atom_beyond_those_A": 3.41, "Voronoi_volume_A3": 13.7}, "nearest_atom_to_that_site_now_A": 2.37, "W_to_that_A": 5.03, "over_the_lowest_form_eV": {"r²SCAN": 0.06}}, {"form": "D", "W": {"height_A": 0.04, "neighbours_A": {"Ru": [2.49, 2.61, 2.61, 2.67, 2.71, 2.72, 2.73, 2.77, 2.78, 2.86, 2.96]}, "next_atom_beyond_those_A": 3.62, "Voronoi_volume_A3": 15.4, "from_the_nearest_Ru_site_A": 0.16, "Bader_charge_e": 0.87}, "emptiest_Ru_site_before_it_was_emptied": {"height_A": 0.72, "neighbours_A": {"Ru": [2.52, 2.57, 2.61, 2.64, 2.65, 2.65, 2.66, 2.67, 2.7, 2.72, 2.99, 3.11]}, "next_atom_beyond_those_A": 3.41, "Voronoi_volume_A3": 13.7}, "nearest_atom_to_that_site_now_A": 2.39, "W_to_that_A": 2.45, "over_the_lowest_form_eV": {"r²SCAN": 0.15}}, {"form": "E", "W": {"height_A": 0.62, "neighbours_A": {"Ru": [2.58, 2.6, 2.6, 2.62, 2.63, 2.73, 2.75, 2.76, 2.8, 2.82, 3.14, 3.27]}, "next_atom_beyond_those_A": 3.67, "Voronoi_volume_A3": 15.4, "from_the_nearest_Ru_site_A": 0.21, "Bader_charge_e": 0.89}, "emptiest_Ru_site_before_it_was_emptied": {"height_A": 0.0, "neighbours_A": {"Ru": [2.58, 2.58, 2.61, 2.61, 2.65, 2.65, 2.71, 2.71, 2.78, 2.78, 2.85, 2.85]}, "next_atom_beyond_those_A": 3.63, "Voronoi_volume_A3": 13.7}, "nearest_atom_to_that_site_now_A": 2.41, "W_to_that_A": 2.41, "over_the_lowest_form_eV": {"r²SCAN": 0.27}}, {"form": "F", "W": {"height_A": 0.02, "neighbours_A": {"Ru": [2.57, 2.58, 2.62, 2.63, 2.66, 2.66, 2.73, 2.73, 2.74, 2.76, 2.85, 2.93]}, "next_atom_beyond_those_A": 3.62, "Voronoi_volume_A3": 13.8, "from_the_nearest_Ru_site_A": 0.04, "Bader_charge_e": 0.87}, "emptiest_Ru_site_before_it_was_emptied": {"height_A": 0.72, "neighbours_A": {"Ru": [2.52, 2.57, 2.61, 2.64, 2.65, 2.65, 2.66, 2.67, 2.7, 2.72, 2.99, 3.11]}, "next_atom_beyond_those_A": 3.41, "Voronoi_volume_A3": 13.7}, "nearest_atom_to_that_site_now_A": 2.39, "W_to_that_A": 4.02, "over_the_lowest_form_eV": {"r²SCAN": 0.28}}, {"form": "G", "W": {"height_A": 0.01, "neighbours_A": {"Ru": [2.52, 2.53, 2.58, 2.61, 2.67, 2.68, 2.71, 2.71, 2.73, 2.76, 2.98, 3.0]}, "next_atom_beyond_those_A": 3.66, "Voronoi_volume_A3": 13.7, "from_the_nearest_Ru_site_A": 0.05, "Bader_charge_e": 0.89}, "emptiest_Ru_site_before_it_was_emptied": {"height_A": 0.0, "neighbours_A": {"Ru": [2.58, 2.58, 2.61, 2.61, 2.65, 2.65, 2.71, 2.71, 2.78, 2.78, 2.85, 2.85]}, "next_atom_beyond_those_A": 3.63, "Voronoi_volume_A3": 13.7}, "nearest_atom_to_that_site_now_A": 2.39, "W_to_that_A": 4.67, "over_the_lowest_form_eV": {"r²SCAN": 0.34}}], "lowest_form_over_the_lowest_state_of_W_here_eV": {"r²SCAN": 1.75, "PBEsol": 1.95, "RPBE": 1.67}, "main_hops": [{"hop": 1, "between_forms": ["D", "E"], "atoms_that_move_A": [["W", 2.25]], "W_at_the_top": {"height_A": 0.3, "neighbours_A": {"Ru": [2.42, 2.51, 2.52, 2.56, 2.79, 2.98, 3.0, 3.03]}, "next_atom_beyond_those_A": 3.21, "Voronoi_volume_A3": 17.1, "Bader_charge_e": 0.87}, "top_over_its_two_ends_eV": {"r²SCAN": [1.12, 1.01]}, "top_over_the_lowest_form_eV": {"r²SCAN": 1.28}}, {"hop": 2, "between_forms": ["one that isn't listed", "one that isn't listed"], "atoms_that_move_A": [["Ru", 2.46]], "Ru_at_the_top": {"height_A": 0.27, "neighbours_A": {"Ru": [2.4, 2.49, 2.53, 2.59, 2.75, 2.99, 3.0, 3.01]}, "next_atom_beyond_those_A": 3.24, "Voronoi_volume_A3": 16.9, "Bader_charge_e": 0.05}, "top_over_the_lowest_form_eV": {"r²SCAN": 1.5}}, {"hop": 3, "between_forms": ["one that isn't listed", "one that isn't listed"], "atoms_that_move_A": [["Ru", 2.42]], "Ru_at_the_top": {"height_A": 0.27, "neighbours_A": {"Ru": [2.4, 2.49, 2.53, 2.59, 2.75, 2.99, 3.0, 3.02]}, "next_atom_beyond_those_A": 3.21, "Voronoi_volume_A3": 16.9, "Bader_charge_e": 0.03}, "top_over_the_lowest_form_eV": {"r²SCAN": 1.51}}, {"hop": 4, "between_forms": ["one that isn't listed", "one that isn't listed"], "atoms_that_move_A": [["Ru", 2.41]], "Ru_at_the_top": {"height_A": 0.27, "neighbours_A": {"Ru": [2.39, 2.48, 2.54, 2.58, 2.76, 3.0, 3.0, 3.01]}, "next_atom_beyond_those_A": 3.26, "Voronoi_volume_A3": 17.0, "Bader_charge_e": 0.06}, "top_over_the_lowest_form_eV": {"r²SCAN": 1.51}}, {"hop": 5, "between_forms": ["G", "F"], "atoms_that_move_A": [["Ru", 2.46]], "Ru_at_the_top": {"height_A": 0.25, "neighbours_A": {"Ru": [2.39, 2.48, 2.54, 2.57, 2.75]}, "next_atom_beyond_those_A": 3.03, "Voronoi_volume_A3": 16.9, "Bader_charge_e": 0.06}, "top_over_its_two_ends_eV": {"r²SCAN": [1.19, 1.25]}, "top_over_the_lowest_form_eV": {"r²SCAN": 1.53}}], "lowest_route_along_[1-100]": {"hops_in_a_repeat": 33, "repeat_A": {"[1-100]": 2.34, "[11-2-6]": 4.47}, "highest_hop": 5, "migration_barrier_eV": {"r²SCAN": 1.53, "PBEsol": 1.56, "RPBE": 1.39}}, "lowest_route_along_[11-2-6]": {"hops_in_a_repeat": 33, "repeat_A": {"[1-100]": 2.34, "[11-2-6]": 4.47}, "highest_hop": 5, "migration_barrier_eV": {"r²SCAN": 1.53, "PBEsol": 1.56, "RPBE": 1.39}}}, {"defect": "W as an interstitial, or on a site beside an interstitial Ru atom", "not_calculated": "The learned potential put this defect's forms, and any routes that it found, over 1 eV above another's."}], "result": {"in the perfect crystal": {"carried_in_r²SCAN_by": "W in place of Ru, with one Ru vacancy", "activation_energy_eV": {"r²SCAN": 5.27, "PBEsol": 5.56, "RPBE": 4.9}}, "along [1-100]": {"carried_in_r²SCAN_by": "W in place of Ru, with one Ru vacancy", "activation_energy_eV": {"r²SCAN": 3.27, "PBEsol": 3.5, "RPBE": 3.05}}, "along [11-2-6]": {"carried_in_r²SCAN_by": "W in place of Ru, with one Ru vacancy", "activation_energy_eV": {"r²SCAN": 3.27, "PBEsol": 3.5, "RPBE": 3.05}}, "segregation_energy_eV_negative_if_bound": {"r²SCAN": -0.17, "PBEsol": -0.17, "RPBE": -0.15}, "easiest_top_over_the_lowest_state_in_the_perfect_crystal_eV": {"r²SCAN": 3.1, "PBEsol": 3.33, "RPBE": 2.9}, "easiest_direction_less_the_perfect_crystal_eV": {"r²SCAN": -1.99, "PBEsol": -2.05, "RPBE": -1.85}, "agreement": "The methods agree on the sign. In r²SCAN, PBEsol and RPBE the activation energy is lower along the boundary. They span 0.20 eV, or 10% of the largest.", "with_the_segregation_energy_counted": {"about": "That difference plus the segregation energy is the change in the activation energy of the flux of W, while it's dilute and in equilibrium with the perfect crystal. A strongly bound one soon fills its sites, and then gains less.", "easiest_direction_less_the_perfect_crystal_eV": {"r²SCAN": -2.17, "PBEsol": -2.23, "RPBE": -2.0}, "agreement": "The methods agree on the sign. In r²SCAN, PBEsol and RPBE that flux has a lower activation energy along the boundary. They span 0.23 eV, or 10% of the largest."}, "log10_rates": {"about": "The common logarithm of (kT/h) exp(−E/kT), per second, with that activation energy as E. The prefactor is assumed, and entropies and correlation are left out, so it may be off by a few powers of ten.", "at_100_C": {"easiest direction": {"r²SCAN": -31.3, "PBEsol": -34.4, "RPBE": -28.3, "spread": 6.1}, "perfect crystal": {"r²SCAN": -58.3, "PBEsol": -62.2, "RPBE": -53.3, "spread": 8.9}}, "at_400_C": {"easiest direction": {"r²SCAN": -11.3, "PBEsol": -13.1, "RPBE": -9.7, "spread": 3.4}, "perfect crystal": {"r²SCAN": -26.3, "PBEsol": -28.5, "RPBE": -23.5, "spread": 5.0}}}}, "structures": {"of": "W in place of Ru, with one Ru vacancy, at the boundary, relaxed in r²SCAN", "cell_A": [[9.3673, 0.0, 0.0], [-4.6836, 8.9433, 0.0], [0.0, 0.0, 25.8807]], "boundary_at_z_A": 12.94, "symbols": "Ru Ru Ru Ru Ru Ru Ru Ru Ru Ru Ru Ru Ru Ru Ru Ru Ru Ru Ru Ru Ru Ru Ru Ru Ru Ru Ru Ru Ru Ru Ru Ru Ru Ru Ru Ru Ru Ru Ru Ru Ru Ru Ru Ru Ru Ru Ru Ru Ru Ru Ru Ru Ru Ru Ru Ru Ru Ru Ru Ru Ru Ru Ru Ru Ru Ru Ru Ru Ru Ru Ru Ru Ru Ru Ru Ru Ru Ru Ru Ru Ru Ru Ru Ru Ru Ru Ru Ru Ru Ru Ru Ru Ru Ru Ru Ru Ru Ru Ru Ru Ru Ru Ru Ru Ru Ru Ru Ru Ru Ru Ru Ru Ru Ru Ru Ru Ru Ru Ru Ru Ru Ru Ru Ru Ru Ru Ru Ru Ru Ru Ru Ru Ru Ru Ru Ru Ru Ru Ru Ru Ru Ru Ru Ru Ru Ru Ru Ru Ru Ru Ru Ru Ru Ru Ru Ru Ru Ru W", "lowest_form_A": [[2.34, 2.52, 0.0], [1.03, 0.38, 0.72], [0.16, 2.82, 1.34], [3.35, 0.81, 1.94], [1.33, 0.81, 23.94], [-0.16, 2.82, 24.54], [3.65, 0.38, 25.16], [0.0, 6.99, 0.0], [-1.31, 4.85, 0.72], [-2.18, 7.29, 1.34], [1.01, 5.28, 1.94], [-1.01, 5.28, 23.94], [-2.5, 7.29, 24.54], [1.31, 4.85, 25.16], [7.02, 2.52, 0.0], [5.72, 0.38, 0.72], [4.84, 2.82, 1.34], [8.03, 0.81, 1.94], [6.02, 0.81, 23.94], [4.53, 2.82, 24.54], [8.33, 0.38, 25.16], [4.68, 6.99, 0.0], [3.38, 4.85, 0.72], [2.5, 7.29, 1.34], [5.69, 5.28, 1.94], [3.68, 5.28, 23.94], [2.18, 7.29, 24.54], [5.99, 4.85, 25.16], [2.5, 3.23, 2.61], [0.97, 1.21, 3.25], [0.19, 3.66, 3.89], [3.32, 1.63, 4.54], [2.54, 4.07, 5.2], [0.98, 2.04, 5.84], [2.53, 0.01, 6.47], [3.32, 2.46, 7.12], [0.2, 0.41, 7.78], [0.98, 2.86, 8.42], [2.53, 0.84, 9.06], [-1.33, 3.28, 9.69], [0.17, 1.24, 10.34], [0.97, 3.69, 10.99], [-1.31, 4.13, 12.22], [-0.08, 1.98, 12.99], [1.35, 4.04, 13.62], [2.17, 1.61, 14.28], [-0.99, 3.64, 14.89], [-0.18, 1.21, 15.53], [1.35, 3.25, 16.18], [2.14, 0.79, 16.83], [-0.98, 2.83, 17.47], [-0.2, 0.38, 18.12], [1.36, 2.42, 18.77], [2.15, -0.02, 19.4], [-0.98, 2.02, 20.04], [2.15, 4.05, 20.68], [1.37, 1.61, 21.34], [-0.19, 3.65, 21.99], [3.71, 1.2, 22.63], [2.18, 3.22, 23.27], [0.16, 7.7, 2.61], [-1.37, 5.68, 3.25], [-2.15, 8.14, 3.89], [0.98, 6.1, 4.54], [0.19, 8.55, 5.19], [-1.36, 6.51, 5.83], [0.19, 4.48, 6.47], [0.98, 6.92, 7.12], [-2.14, 4.89, 7.75], [-1.36, 7.35, 8.4], [0.19, 5.32, 9.07], [-3.7, 7.75, 9.75], [-2.17, 5.72, 10.3], [-1.35, 8.16, 10.98], [0.17, 6.16, 11.58], [-3.62, 8.61, 12.23], [-2.45, 6.42, 12.88], [-1.05, 8.53, 13.63], [-0.21, 6.07, 14.21], [-3.37, 8.09, 14.87], [-2.53, 5.68, 15.53], [-1.0, 7.71, 16.16], [-0.2, 5.27, 16.82], [-3.33, 7.3, 17.47], [-2.54, 4.86, 18.11], [-0.98, 6.89, 18.76], [-0.2, 4.46, 19.4], [-3.32, 6.49, 20.04], [-0.2, 8.52, 20.69], [-0.97, 6.08, 21.34], [-2.54, 8.12, 21.99], [1.37, 5.67, 22.63], [-0.16, 7.7, 23.27], [7.18, 3.23, 2.61], [5.66, 1.21, 3.25], [4.88, 3.66, 3.89], [8.0, 1.63, 4.54], [7.22, 4.07, 5.2], [5.66, 2.05, 5.84], [7.22, 0.0, 6.48], [8.01, 2.43, 7.12], [4.88, 0.42, 7.77], [5.67, 2.87, 8.41], [7.23, 0.81, 9.08], [3.34, 3.3, 9.71], [4.88, 1.27, 10.33], [5.7, 3.68, 11.02], [7.21, 1.67, 11.59], [3.61, 4.35, 12.26], [4.65, 1.98, 12.94], [5.96, 4.09, 13.65], [6.86, 1.62, 14.28], [3.66, 3.65, 14.86], [4.5, 1.22, 15.54], [6.04, 3.24, 16.18], [6.82, 0.8, 16.83], [3.7, 2.83, 17.47], [4.49, 0.39, 18.12], [6.04, 2.42, 18.76], [6.83, -0.02, 19.4], [3.7, 2.02, 20.04], [6.83, 4.05, 20.68], [6.05, 1.61, 21.34], [4.49, 3.65, 21.99], [8.39, 1.2, 22.63], [6.87, 3.22, 23.27], [4.84, 7.7, 2.61], [3.32, 5.68, 3.25], [2.54, 8.13, 3.89], [5.65, 6.1, 4.55], [4.87, 8.54, 5.2], [3.32, 6.52, 5.84], [4.87, 4.49, 6.51], [5.67, 6.92, 7.11], [2.53, 4.9, 7.76], [3.33, 7.32, 8.42], [4.89, 5.32, 9.07], [0.98, 7.77, 9.7], [2.52, 5.74, 10.35], [3.39, 8.12, 11.01], [1.06, 8.61, 12.24], [2.22, 6.44, 13.0], [3.61, 8.54, 13.62], [4.49, 6.09, 14.21], [1.3, 8.11, 14.89], [2.14, 5.68, 15.54], [3.69, 7.71, 16.16], [4.47, 5.27, 16.79], [1.36, 7.3, 17.47], [2.14, 4.86, 18.12], [3.7, 6.89, 18.76], [4.49, 4.46, 19.4], [1.36, 6.49, 20.04], [4.49, 8.52, 20.68], [3.71, 6.08, 21.34], [2.15, 8.12, 21.99], [6.05, 5.67, 22.63], [4.52, 7.69, 23.27], [2.48, 1.73, 11.66]], "top_of_the_easiest_route_A": [[2.34, 2.52, 0.0], [1.03, 0.38, 0.72], [0.16, 2.82, 1.34], [3.35, 0.81, 1.94], [1.33, 0.81, 23.94], [-0.16, 2.82, 24.54], [3.65, 0.38, 25.16], [0.0, 6.99, 0.0], [-1.31, 4.85, 0.72], [-2.18, 7.29, 1.34], [1.01, 5.28, 1.94], [-1.01, 5.28, 23.94], [-2.5, 7.29, 24.54], [1.31, 4.85, 25.16], [7.02, 2.52, 0.0], [5.72, 0.38, 0.72], [4.84, 2.82, 1.34], [8.03, 0.81, 1.94], [6.02, 0.81, 23.94], [4.53, 2.82, 24.54], [8.33, 0.38, 25.16], [4.68, 6.99, 0.0], [3.38, 4.85, 0.72], [2.5, 7.29, 1.34], [5.69, 5.28, 1.94], [3.68, 5.28, 23.94], [2.18, 7.29, 24.54], [5.99, 4.85, 25.16], [2.5, 3.22, 2.61], [0.98, 1.18, 3.25], [0.19, 3.62, 3.89], [3.32, 1.59, 4.54], [2.54, 4.02, 5.2], [0.98, 1.98, 5.83], [2.54, -0.05, 6.47], [3.33, 2.38, 7.15], [0.2, 0.32, 7.76], [0.99, 2.78, 8.4], [2.55, 0.73, 9.05], [-1.32, 3.18, 9.7], [0.18, 1.12, 10.32], [1.0, 3.56, 10.96], [2.5, 1.42, 11.6], [-1.33, 4.03, 12.2], [1.41, 4.16, 13.55], [2.15, 1.73, 14.31], [-0.99, 3.71, 14.84], [-0.22, 1.31, 15.51], [1.34, 3.36, 16.18], [2.11, 0.89, 16.82], [-0.99, 2.92, 17.46], [-0.21, 0.47, 18.13], [1.36, 2.5, 18.77], [2.14, 0.05, 19.41], [-0.99, 2.08, 20.04], [2.14, 4.11, 20.69], [1.36, 1.66, 21.34], [-0.2, 3.68, 21.99], [3.71, 1.22, 22.63], [2.18, 3.24, 23.27], [0.16, 7.68, 2.61], [-1.36, 5.65, 3.25], [-2.15, 8.1, 3.89], [0.98, 6.06, 4.54], [0.19, 8.49, 5.19], [-1.36, 6.46, 5.83], [0.19, 4.42, 6.47], [0.98, 6.85, 7.12], [-2.14, 4.81, 7.75], [-1.36, 7.24, 8.4], [0.2, 5.22, 9.05], [-3.7, 7.62, 9.73], [-2.14, 5.64, 10.32], [-1.32, 8.03, 10.97], [0.19, 6.0, 11.64], [-3.7, 8.43, 12.25], [-2.24, 6.44, 12.89], [-1.05, 8.71, 13.57], [-0.17, 6.19, 14.29], [-3.34, 8.23, 14.9], [-2.49, 5.79, 15.55], [-1.02, 7.82, 16.17], [-0.21, 5.37, 16.81], [-3.33, 7.4, 17.47], [-2.54, 4.94, 18.12], [-0.98, 6.97, 18.77], [-0.2, 4.52, 19.41], [-3.32, 6.55, 20.04], [-0.2, 8.57, 20.69], [-0.98, 6.13, 21.34], [-2.54, 8.15, 21.99], [1.37, 5.69, 22.63], [-0.16, 7.71, 23.27], [7.18, 3.21, 2.61], [5.66, 1.18, 3.25], [4.88, 3.62, 3.89], [8.0, 1.58, 4.54], [7.22, 4.02, 5.19], [5.66, 1.98, 5.84], [7.22, -0.06, 6.47], [8.01, 2.37, 7.11], [4.89, 0.35, 7.78], [5.67, 2.78, 8.4], [7.23, 0.73, 9.05], [3.33, 3.17, 9.76], [4.87, 1.15, 10.34], [5.75, 3.59, 10.95], [7.27, 1.52, 11.59], [4.04, 2.88, 12.69], [6.0, 4.24, 13.66], [6.65, 1.74, 14.17], [3.65, 3.8, 14.96], [4.48, 1.34, 15.57], [6.04, 3.34, 16.16], [6.8, 0.9, 16.8], [3.7, 2.93, 17.47], [4.47, 0.48, 18.1], [6.04, 2.5, 18.76], [6.82, 0.06, 19.4], [3.7, 2.08, 20.05], [6.83, 4.11, 20.69], [6.05, 1.66, 21.34], [4.49, 3.68, 21.99], [8.39, 1.22, 22.63], [6.86, 3.24, 23.27], [4.84, 7.68, 2.61], [3.32, 5.65, 3.25], [2.54, 8.1, 3.89], [5.66, 6.06, 4.54], [4.88, 8.49, 5.2], [3.32, 6.45, 5.84], [4.88, 4.42, 6.48], [5.67, 6.84, 7.11], [2.54, 4.81, 7.76], [3.32, 7.23, 8.4], [4.88, 5.19, 9.07], [0.99, 7.65, 9.71], [2.53, 5.63, 10.36], [3.38, 8.01, 10.98], [4.78, 5.86, 11.72], [1.1, 8.54, 12.32], [2.45, 6.41, 12.84], [3.49, 8.68, 13.58], [4.5, 6.24, 14.3], [1.28, 8.24, 14.91], [2.17, 5.8, 15.55], [3.67, 7.83, 16.18], [4.49, 5.39, 16.84], [1.35, 7.39, 17.47], [2.14, 4.94, 18.12], [3.69, 6.97, 18.77], [4.49, 4.52, 19.41], [1.36, 6.55, 20.04], [4.48, 8.58, 20.68], [3.71, 6.13, 21.34], [2.14, 8.15, 21.99], [6.05, 5.69, 22.63], [4.52, 7.71, 23.27], [0.07, 1.96, 12.9]]}, "run_times": ["search for forms and paths on the learned potential PET-MAD, 18 runs (95 to 160 atoms): 2 to 2,807 s each on 8 vCPUs (AMD EPYC, Intel Xeon).", "search for forms and paths on the learned potential PET-MAD, 2 runs (159 to 161 atoms): 3,317 to 9,706 s each on 16 vCPUs (AMD EPYC).", "r²SCAN relaxations of forms, paths and saddles in the DFT code, 85 runs (159 to 160 atoms): 154 to 3,116 s each on 16 vCPUs (AMD EPYC, Intel Xeon).", "r²SCAN single point, with a search for lower electronic states, in the DFT code, 16 runs (159 to 160 atoms): 57 to 78 s each on one H100.", "PBEsol stresses of the perfect crystal, for its lattice, in the DFT code (2 atoms): 13 s on 16 vCPUs (AMD EPYC).", "PBEsol single point, with a search for lower electronic states, in the DFT code, 6 runs (159 to 160 atoms): 26 to 39 s each on one H100.", "RPBE stresses of the perfect crystal, for its lattice, in the DFT code (2 atoms): 13 s on 16 vCPUs (AMD EPYC).", "RPBE single point, with a search for lower electronic states, in the DFT code, 7 runs (159 to 160 atoms): 28 to 37 s each on one H100.", "PBEsol single point, with a search for lower electronic states, in the DFT code (160 atoms): 29 s on one H200.", "r²SCAN relaxations of forms, paths and saddles in the DFT code, 18 runs (95 to 96 atoms): 200 to 1,096 s each on 8 vCPUs (AMD EPYC, Intel Xeon).", "r²SCAN single point, with a search for lower electronic states, in the DFT code, 10 runs (95 to 96 atoms): 676 to 2,113 s each on 8 vCPUs (AMD EPYC, AMD EPYC 9755, Intel Xeon).", "PBEsol single point, with a search for lower electronic states, in the DFT code, 5 runs (95 to 96 atoms): 238 to 906 s each on 8 vCPUs (AMD EPYC, Intel Xeon).", "RPBE single point, with a search for lower electronic states, in the DFT code, 5 runs (95 to 96 atoms): 251 to 493 s each on 8 vCPUs (AMD EPYC)."]}